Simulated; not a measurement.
{"series": "Pairs of F on a site of O with a defect on a site of O in bixbyite Sc2O3, at the charge +1", "what_changes": "the partner", "about": "These values are gathered from the members' own records, and the series may have further members that aren't given here. A pair of members is compared in the methods that have both. The methods disagree on it if two put it in opposite orders, each by more than any stated margin, and it's otherwise too close to tell if one is within that margin. Signs are counted likewise. A percentage is null where the mean size is within the margin. Agreement between methods doesn't show that they're right.", "quantities": [{"quantity": "the relaxation volume with the Fermi level tied to the conduction band's edge, in Å³", "methods_and_checks": ["Plane-wave PAW DFT, from supercells' stresses, with each method on its own lattice. Against measurements, and as a share of their mean size, HSE06 missed the volumes of 12 dopants in Si, Ge, GaAs and diamond by 20% on average, the pressure shifts of 16 levels in Si, Ge, GaAs and InP by 19%, and the traceless dipoles of 6 defects in Si and diamond by 26%, with every clear sign right. Most of those levels' shifts are largely the band's own. No other host was checked, and so no oxide or nitride."], "members": [{"member": "N on a site of O", "HSE06": 5.0, "DD-r²SCAN": 4.8, "r²SCAN": 4.9}, {"member": "a vacancy of O", "HSE06": 2.5, "DD-r²SCAN": 2.3, "r²SCAN": 2.6}], "agreement": {"margin": 0.7, "all methods": {"on_each_member's_sign": {"agree": 2, "disagree": 0}, "on_each_pair's_order": {"agree": 1, "disagree": 0}}, "DD-r²SCAN against HSE06": {"on_each_member's_sign": {"agree": 2, "disagree": 0}, "on_each_pair's_order": {"agree": 1, "disagree": 0}, "mean_difference": -0.2, "mean_absolute_difference_as_percent_of_the_mean_size": 5.3, "mean_absolute_difference_in_changes_between_members_as_percent_of_their_mean_size": 0.0}, "r²SCAN against HSE06": {"on_each_member's_sign": {"agree": 2, "disagree": 0}, "on_each_pair's_order": {"agree": 1, "disagree": 0}, "mean_difference": 0.0, "mean_absolute_difference_as_percent_of_the_mean_size": 2.7, "mean_absolute_difference_in_changes_between_members_as_percent_of_their_mean_size": 8.0}}}]}